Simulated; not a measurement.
{"material": "amorphous Si₈₃Ta₁₇ oxynitride with 12% N", "family": "silicate, aluminate and oxynitride glasses", "design": {"Al": 0, "Mg": 0, "Sr": 0, "La": 0, "Y": 0, "Sc": 0, "Ta": 17, "Ti": 0, "nitrogen": 12}, "nominal_atomic_percent": {"Si": 27.98, "Ta": 5.73, "O": 58.34, "N": 7.96}, "method": "One small cell of this glass, which a learned potential quenched from the melt. r²SCAN in the DFT code relaxed the atoms without spin, in a cell whose volume the potential had set, and HSE06 was run on the result. A gap lies between a cell's highest filled and lowest empty levels at Γ, so tail and defect states count. The formation energy is from the elements' crystals and O₂ and N₂ molecules, with no correction. The quench is many orders of magnitude faster than any real melt's, and the glass has no hydrogen or pores, so a deposited film may be denser or lighter. This composition may crystallise, unmix or lose nitrogen when it is really melted.", "check_against_measurements": "None of these values has been checked against measurements.", "atoms_in_the_cell": {"N": 6, "O": 45, "Si": 22, "Ta": 4}, "shows_crystalline_order": false, "formation_energy_ev_per_atom": -2.612, "r2scan_gap_ev": 3.352, "hse06_gap_ev": 4.336, "relaxation": {"converged": true, "steps": 12, "energy_change_ev": -0.339, "largest_force_left_ev_per_angstrom": 0.041}, "structure_from_the_learned_potential": {"cubic_cell_side_angstrom": 10.449, "positions_angstrom": {"N": [[9.724, 7.982, 1.708], [6.151, 4.109, 8.481], [3.77, 2.951, 7.28], [7.733, 9.96, 5.132], [2.926, 0.207, 4.033], [7.773, 8.778, 9.972]], "O": [[4.789, 1.525, 8.936], [5.382, 1.535, 4.201], [5.936, 6.838, 8.93], [10.179, 5.368, 5.467], [9.833, 2.964, 9.813], [6.508, 8.885, 7.489], [0.941, 8.716, 3.827], [9.598, 0.468, 10.421], [4.471, 3.871, 4.707], [0.671, 9.119, 8.471], [3.747, 5.653, 6.368], [6.754, 4.221, 0.735], [7.145, 0.846, 9.807], [2.595, 0.411, 8.112], [0.083, 4.123, 7.674], [1.892, 7.175, 7.158], [1.152, 10.059, 6.054], [0.685, 2.253, 1.418], [3.123, 8.336, 5.332], [1.214, 10.006, 1.695], [7.335, 7.835, 3.375], [5.203, 9.269, 9.821], [1.984, 6.196, 4.563], [8.629, 10.251, 7.85], [5.281, 9.424, 4.166], [1.778, 4.854, 0.963], [8.131, 5.155, 7.043], [1.957, 3.813, 5.525], [0.276, 1.395, 7.842], [4.462, 0.393, 6.347], [6.669, 3.201, 5.906], [6.773, 3.516, 3.297], [10.002, 6.73, 7.899], [1.968, 7.437, 1.739], [3.983, 6.307, 0.467], [6.871, 9.828, 2.061], [4.182, 4.008, 9.97], [0.691, 4.216, 3.249], [3.92, 0.307, 1.2], [8.508, 2.399, 1.612], [6.819, 6.612, 0.901], [1.58, 6.87, 9.699], [2.803, 2.752, 2.396], [8.395, 2.614, 7.648], [5.874, 1.925, 1.423]], "Si": [[7.611, 9.737, 6.71], [1.987, 9.417, 4.819], [2.364, 6.361, 0.592], [0.918, 7.5, 8.379], [0.789, 8.467, 2.204], [9.718, 5.383, 7.029], [1.052, 4.876, 4.679], [4.764, 3.201, 8.707], [3.853, 1.242, 7.583], [9.697, 1.975, 0.613], [4.52, 0.286, 4.722], [3.506, 4.058, 6.004], [5.855, 3.052, 4.537], [7.288, 3.78, 7.302], [7.002, 3.037, 1.765], [1.105, 0.012, 7.626], [1.501, 3.64, 1.966], [9.904, 2.73, 8.213], [6.869, 9.303, 3.855], [2.748, 6.844, 5.855], [8.391, 10.288, 9.5], [6.352, 8.376, 9.062]], "Ta": [[2.495, 0.843, 2.219], [5.793, 0.235, 0.586], [7.9, 8.013, 1.489], [5.604, 5.42, 10.198]]}}, "structure_relaxed_by_dft": {"cubic_cell_side_angstrom": 10.449, "positions_angstrom": {"N": [[9.743, 8.027, 1.618], [6.156, 4.153, 8.524], [3.788, 2.983, 7.19], [7.795, 9.829, 5.192], [2.953, 0.197, 4.029], [7.512, 8.984, 10.174]], "O": [[4.781, 1.601, 8.879], [5.447, 1.485, 4.283], [5.839, 6.901, 8.981], [10.19, 5.418, 5.432], [9.857, 2.999, 9.743], [6.452, 8.93, 7.555], [0.92, 8.719, 3.799], [9.56, 0.52, 0.005], [4.465, 3.83, 4.618], [0.708, 9.1, 8.432], [3.784, 5.656, 6.275], [6.404, 4.169, 0.92], [7.128, 0.998, 9.855], [2.561, 0.488, 8.122], [0.094, 4.096, 7.58], [1.905, 7.136, 7.106], [1.175, 10.056, 6.033], [0.65, 2.3, 1.398], [3.127, 8.337, 5.299], [1.294, 10.019, 1.695], [7.362, 7.729, 3.42], [5.04, 9.361, 9.814], [1.988, 6.219, 4.51], [8.601, 10.209, 7.947], [5.318, 9.371, 4.227], [1.789, 4.86, 0.939], [8.148, 5.174, 7.025], [1.958, 3.838, 5.447], [0.222, 1.358, 7.784], [4.43, 0.358, 6.369], [6.6, 3.236, 5.978], [6.859, 3.448, 3.383], [10.026, 6.712, 7.908], [1.974, 7.43, 1.732], [4.015, 6.309, 0.518], [6.949, 9.751, 2.209], [4.068, 4.099, 9.828], [0.695, 4.245, 3.204], [4.062, 0.181, 1.342], [8.492, 2.539, 1.529], [7.057, 6.489, 0.741], [1.64, 6.87, 9.671], [2.808, 2.727, 2.329], [8.368, 2.639, 7.649], [5.965, 1.753, 1.571]], "Si": [[7.625, 9.681, 6.769], [1.984, 9.399, 4.793], [2.386, 6.357, 0.584], [0.958, 7.475, 8.345], [0.804, 8.478, 2.168], [9.74, 5.39, 6.993], [1.048, 4.909, 4.63], [4.732, 3.263, 8.634], [3.838, 1.284, 7.564], [9.69, 2.061, 0.576], [4.551, 0.242, 4.754], [3.505, 4.068, 5.909], [5.864, 3.027, 4.572], [7.284, 3.83, 7.322], [6.956, 2.999, 1.832], [1.112, 0.008, 7.602], [1.51, 3.64, 1.938], [9.899, 2.731, 8.15], [6.9, 9.193, 3.922], [2.771, 6.836, 5.798], [8.324, 10.372, 9.57], [6.187, 8.447, 9.114]], "Ta": [[2.607, 0.805, 2.206], [5.956, 0.099, 0.653], [7.913, 7.912, 1.546], [5.57, 5.403, 10.186]]}}, "run_times": ["a learned potential's quench at 7 K/ps in LAMMPS, 4 melts to a run, 4 runs (398 to 403 atoms): 3,013 to 4,165 s each on 4 vCPUs (AMD EPYC, Intel Xeon).", "a learned potential's quench of 6 small cells in LAMMPS (77 atoms): 168 s on 4 vCPUs (Intel Xeon).", "r²SCAN relaxation, 6 runs (77 to 83 atoms): 25 to 144 s each on 16 vCPUs (AMD EPYC, Intel Xeon).", "r²SCAN single point, 6 runs (77 to 83 atoms): 6 to 9 s each on 16 vCPUs (AMD EPYC, Intel Xeon).", "HSE06 single point, 6 runs (77 to 83 atoms): 13 to 19 s each on 16 vCPUs (AMD EPYC, Intel Xeon)."]}